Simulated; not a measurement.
{"property": "local vibrational modes of a defect", "host": "β-Ga₂O₃", "formula": "Ga2O3", "defect": "Ca on a site of Ga paired with an interstitial H", "symbol": "Ca_Ga–H_i", "charge": "0", "space_group_of_the_host": "C2/m", "series": ["Local modes of an interstitial H paired with another defect, in β-Ga₂O₃", "Local modes of Ca_Ga–H_i in β-Ga₂O₃, by charge", "Local modes of Ca_Ga–H_i(0) across hosts"], "method": "Every value is calculated by DFT, and not measured, in the plane-wave PAW program VASP 6.6.1, and is in the meta-GGA r²SCAN unless it's under another method's name. The cell has 170 sites, on the lattice of r²SCAN in our DFT code, with one mean-value k-point, a cutoff of 500 eV and the PAW files Ca_sv_GW, Ga_d_GW, H_GW and O_GW_new. Each run began with a rough one in PBEsol. The form and spin that it starts from were the lowest at this charge in HSE06, in a search of many sites, shapes and spins in our DFT code, on an earlier build, in which this charge is stable for some Fermi levels. That leaves out states whose carrier spreads into the host's bands. Such a search misses a lower form in about 4% of cases. r²SCAN relaxed that start, and moved the light atom (H#1) by ±0.02 Å along three axes. The other force constants began as the perfect supercell's in r²SCAN, with guessed springs for new bonds. Those that a local mode needs were then calculated, by further moves along it, until at least 95% of it lay along calculated moves. That analysis is by our own code. To compare methods, r²SCAN, the screened hybrid HSE06 and the GGAs PBEsol and RPBE were each set to relax the defect in a cell of 80 sites with one k-point, and to move it there along the highest of those modes, up to three (only the highest of a degenerate set), allowing for a small change in their shape. All keep that one lattice. Each method's own would change its values. A stretch's anharmonic levels solve Schrödinger's equation on r²SCAN's curve along that mode alone. That leaves out its coupling to bends, rotation and the neighbours' own motion, which matters most for H between two atoms or in a strong hydrogen bond. There is no dispersion term, spin–orbit coupling, temperature or zero-point expansion of the lattice.", "lab_check": "For modes of H, r²SCAN passed a check against 43 measured lines, mostly stretches, in Si, Ge, III–V and II–VI compounds and oxides. Taking the anharmonic fundamental where one is given, it was 3.3% off on average and 12% at worst, and its changes between defects in one host were 15% off, with the right sign in all 61 that were over 3%. Ten of those stretches have only a harmonic value, which was 5% too high on average. With the same anharmonic shifts, HSE06 was about 4% off (mostly too high), PBEsol 6% (mostly too low) and RPBE 3%. Over both H and heavier atoms, 45 isotope shifts were 4.6% off. Most of the measured lines were read in abstracts, reviews and tables, and no mode in a gap of the host's bands was among them.", "known_error": "Most defects' modes in such crystals differ by under 3% between this cell and a smaller one. But among those for which the smaller was given up, as here, they differed by up to 15%, and no cell larger than this one was tried. Harder PAW files at 950 eV changed 115 defects' modes by 0.5% on average and 7% at most. Moving every atom changed three defects' by at most 0.2%. A mode near a band's edge can count as local in one cell and not in another, and one can be missed if it's weakly localised, above all in a gap, or if it lies mostly on a displaced neighbour. Under 1,000 cm⁻¹ HSE06's values, which come from its forces, are now and then rough. ", "definitions": "A local mode here lies outside the perfect crystal's phonon bands (over 1% above their top, or in a gap and 2.5% clear of them), and has at least 30% of its kinetic energy on the light atoms and their neighbours. The defect's other atoms may have modes of their own, which are given apart, and only where they were calculated and lie over 2% above the bands. The point group is that of the atoms within about 3 Å of the defect, to 0.05 Å. Modes that it makes degenerate are given as one, at their mean, since the cell's shape and its k-points can split them, and can lower the point group too. Wavenumbers are harmonic unless they're called anharmonic, and are for each element's commonest isotope. Whether a mode shows in infrared absorption or Raman scattering isn't calculated. A light atom's force constants and own wavenumbers are with every other atom held, along its three principal axes, and aren't lines of a spectrum. Its quartiles are those of the wavenumbers among which its kinetic energy along that axis is shared once all atoms move. Inside the host's bands these are rough, since they rest mostly on the perfect crystal's force constants, and are no sharp lines. A small v is a vacancy.", "notes": ["A smaller cell, of 80 sites, was tried first and given up. A light atom's bond came out 0.6% off the search's."], "structure_in_r²SCAN": {"shape": "One H lies between the sites, with 1 O at 1.00 Å. One Ca lies on a 6-fold site of Ga, with 6 O at 2.15 to 2.31 Å. Those two atoms are 3.12 Å apart.", "point_group": "C1", "atoms_Å": {"H#1": "0.000 0.000 0.000", "O#2": "-0.842 -0.450 0.311", "Ca#3": "-1.376 -2.302 1.592", "O#4": "1.339 0.688 -0.583"}, "largest_force_left_eV/Å": 0.006}, "electrons_in_r²SCAN": {"net_spin_μB": 0, "least_gap_within_one_spin_at_the_k_point_eV": 3.56, "energies_of_other_net_spins_above_it_unrelaxed_with_80_sites_and_one_k_point_eV": {"2 μB": 3.99}}, "top_of_the_host's_phonon_bands_in_r²SCAN": "809 cm⁻¹, from the force constants of a perfect cell of 170 sites. Those lack the long-range field of the longest longitudinal optical waves, which may lie higher, or in a gap. Without that field a gap among the optical bands can also close, and a mode in it then isn't listed.", "local_modes": [{"r²SCAN_wavenumber_cm⁻¹": 2934, "degeneracy": 1, "lies": "263% above the host's phonon bands", "motion": "It mainly stretches O#2–H#1.", "shares_of_its_kinetic_energy": {"H#1": 0.93, "O#2": 0.06}, "moves_for_a_longest_of_1": {"H#1": "0.87 0.43 -0.24", "O#2": "-0.06 -0.03 0.02"}, "changes_of_bonds_with_those_moves": {"H#1–O#2": 1.06}, "isotopes_in_r²SCAN": [{"change": "D in place of H at H#1", "wavenumber_cm⁻¹": 2144, "shift_cm⁻¹": -790.4, "ratio_of_H's_to_D's": 1.369}, {"change": "¹⁸O in place of ¹⁶O at O#2", "wavenumber_cm⁻¹": 2924, "shift_cm⁻¹": -10.5}], "anharmonic_in_r²SCAN": {"fundamental_cm⁻¹": "not given, as the stretch pulls on the neighbours too hard for one coordinate to describe it, which makes its harmonic value rough too", "change_in_O#2–H#1_in_Å_and_energy_in_eV": ["-0.279 2.896", "-0.140 0.453", "0.000 0.000", "0.140 0.192", "0.279 0.494", "0.419 0.709", "0.559 0.847", "0.698 1.113"]}, "by_method_with_80_sites_and_one_k_point_cm⁻¹": {"r²SCAN": 2900, "HSE06": 3063, "PBEsol": 2565, "RPBE": 2699}, "methods'_range_as_%_of_their_mean": 17.8}, {"r²SCAN_wavenumber_cm⁻¹": 1316, "degeneracy": 1, "lies": "63% above the host's phonon bands", "motion": "H#1 moves across its bond to O#2: a bend, or wag.", "shares_of_its_kinetic_energy": {"H#1": 0.96, "O#2": 0.03}, "moves_for_a_longest_of_1": {"H#1": "-0.16 -0.26 -0.95"}, "isotopes_in_r²SCAN": [{"change": "D in place of H at H#1", "wavenumber_cm⁻¹": 952, "shift_cm⁻¹": -364.2, "ratio_of_H's_to_D's": 1.383}, {"change": "¹⁸O in place of ¹⁶O at O#2", "wavenumber_cm⁻¹": 1314, "shift_cm⁻¹": -2.1}], "by_method_with_80_sites_and_one_k_point_cm⁻¹": {"r²SCAN": 1322, "HSE06": 1324, "PBEsol": 1323, "RPBE": 1327}, "methods'_range_as_%_of_their_mean": 0.3}, {"r²SCAN_wavenumber_cm⁻¹": 945, "degeneracy": 1, "lies": "17% above the host's phonon bands", "motion": "H#1 moves across its bond to O#2: a bend, or wag.", "shares_of_its_kinetic_energy": {"H#1": 0.91, "O#2": 0.05}, "moves_for_a_longest_of_1": {"H#1": "-0.50 0.85 -0.14", "O#2": "-0.01 -0.06 0.01"}, "isotopes_in_r²SCAN": [{"change": "D in place of H at H#1", "no_value": "It then mixes with other modes, or no longer counts as local."}, {"change": "¹⁸O in place of ¹⁶O at O#2", "wavenumber_cm⁻¹": 942, "shift_cm⁻¹": -2.6}], "by_method_with_80_sites_and_one_k_point_cm⁻¹": {"r²SCAN": 960, "HSE06": 956, "PBEsol": 997, "RPBE": 996}, "methods'_range_as_%_of_their_mean": 4.2}], "light_atoms_in_r²SCAN": [{"atom": "H#1", "neighbours_Å": {"O#2": 1.004}, "nearest_N_O_or_F_that_it_faces": "O#4, at 1.61 Å from it and 2.62 Å from O#2, with an angle of 177° at the H", "principal_axes": [{"axis": "-0.87 -0.43 0.24", "force_constant_eV/Å²": 29.9, "own_wavenumber_cm⁻¹": 2838, "quartiles_cm⁻¹": [2930, 2930, 2930]}, {"axis": "0.14 0.25 0.96", "force_constant_eV/Å²": 6.21, "own_wavenumber_cm⁻¹": 1294, "quartiles_cm⁻¹": [1320, 1320, 1320]}, {"axis": "-0.47 0.87 -0.16", "force_constant_eV/Å²": 3.09, "own_wavenumber_cm⁻¹": 912, "quartiles_cm⁻¹": [940, 940, 940]}], "harmonic_zero_point_energy_saved_by_D_meV": 89}], "bonds_by_method_with_80_sites_and_one_k_point_Å": {"H#1–O#2": {"r²SCAN": 1.006, "HSE06": 0.998, "PBEsol": 1.036, "RPBE": 1.02}, "H#1···O#4": {"r²SCAN": 1.607, "HSE06": 1.635, "PBEsol": 1.539, "RPBE": 1.542}}, "host_crystal": {"primitive_cell_Å": ["0.0000 3.0398 0.0000", "-1.3888 0.0000 5.6410", "6.1283 -1.5199 0.0022"], "supercell_matrices": {"170 sites": [[-2, -2, -1], [-4, 1, 0], [1, -1, -2]], "80 sites": [[-1, 1, -1], [2, 0, -1], [-3, -1, -1]]}}, "run_times": ["r²SCAN relaxation, force constants and local modes, in VASP, in the small cell (81 atoms): 3,128 s on 16 vCPUs (Intel Xeon).", "r²SCAN relaxation, force constants and local modes, in VASP, in the main cell (171 atoms): 9,146 s on 32 vCPUs (AMD EPYC).", "r²SCAN relaxation and displacements, in VASP, in the small cell (81 atoms): 1,287 s on 16 vCPUs (AMD EPYC).", "HSE06 relaxation and displacements, in VASP, in the small cell (81 atoms): 3,882 s on 32 vCPUs (AMD EPYC).", "PBEsol relaxation and displacements, in VASP, in the small cell (81 atoms): 863 s on 16 vCPUs (Intel Xeon).", "RPBE relaxation and displacements, in VASP, in the small cell (81 atoms): 742 s on 16 vCPUs (AMD EPYC).", "r²SCAN single point at another spin, in VASP, in the small cell (81 atoms): 276 s on 16 vCPUs (AMD EPYC)."]}